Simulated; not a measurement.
{"reaction": "RhHCl2 + H2 → RhH2Cl + HCl", "what": "Hydrogenolysis in the gas: one H of H2 takes the place of Cl on Rh, and that leaves with the other.", "about": "One reaction of two uncharged molecules in the gas. The first is a precursor for atomic layer or chemical vapour deposition, a fragment of one or the product of its earlier exchanges, and the other a co-reactant, etchant, by-product or radical that it may meet. Such reactions run where doses overlap, and are only analogues of those on a surface. The reaction was listed by rule, so the same pair may react faster in another way, and its molecules may never have been made. Each is taken as a monomer, though some, such as BH3 and many of Al's, dimerise. Formulas show which atoms are joined, and no multiple bonds.", "method": {"program": "PySCF 2.15.1, in Gaussian basis sets with density fitting. Elements beyond Kr have scalar-relativistic core potentials, and lighter ones no relativity.", "search": "The learned potential OrbMol-v2 searched each molecule's shapes, conformers and spins. It sought the path from random guesses with the bonds half made, and by drawing the free molecules together, and followed each saddle down on both sides. Isomers of one complex are taken to interconvert freely.", "structures": "The lowest few forms of each molecule and the lowest path's saddles were relaxed in ωB97X-D3(BJ), in def2-TZVP with def2-SVP on C and H. So were that path's intermediates, and the reactants' complex and the deepest one where the potential binds them by over 34 kJ/mol, in one whole spin. That functional also gave the harmonic vibrations (by finite differences), the dipoles, the Mayer bond orders and the Hirshfeld charges, whose free atoms are spherical, spin-restricted Hartree–Fock ones.", "energies": "Single points on those structures in def2-TZVPD, with no counterpoise correction. ωB97M-V is the main method, and each molecule has the spin that is lowest in it. Open shells are unrestricted, and so is a singlet saddle, pair's complex or molecule with a partly filled d shell, where ωB97X-D3(BJ) finds that lower. Those states were tested for stability only in that functional, from which the others start. The d⁰ molecules of Cr, Ru and Os were tested too, unless a doubt says otherwise, but are taken as open shells only where all four functionals prefer that by 8 kJ/mol or more, since exact exchange favours it. Other singlet molecules are restricted and untested. r²SCAN has no exact exchange, and usually puts barriers too low. Spin–orbit coupling is left out, but for the levels of free O, OH and halogen atoms, which are from separate first-order PBE0 runs in our DFT code.", "CCSD(T)": "On restricted Hartree–Fock orbitals with a frozen core, in def2-TZVPP, plus MP2's change on going to def2-QZVPP. It isn't extrapolated to a complete basis. Transition metals' outer s and p shells, and the d shells of Ga to Br and In to I, are correlated in these valence bases with no counterpoise correction, which overbinds their saddles and complexes (by up to 26 kJ/mol, or 39%, in a few tests in MP2).", "thermal_terms": "Ideal gases at 1 bar, of rigid rotors with unscaled harmonic vibrations, each in one conformer. The entropy of modes under about 100 cm⁻¹ is damped by Grimme's formula. All the methods share these terms.", "rates": "Transition-state theory from the free reactants over each saddle, with Eckart's tunnelling. That is in series with their meeting, as hard spheres 5 Å across, and with the products' parting, by detailed balance with such a meeting (or for a single product, with its falling apart at kT/h). They're forward rates, in the limit of high pressure, with any complex in a steady state. An error of 10 kJ/mol changes one eightfold at 300 °C. The shared entropies' error can be tenfold too, and isn't in the spread."}, "known_errors": ["Against measurements on small molecules, ωB97M-V missed three of our five marks. Its reaction enthalpies are off by 7 kJ/mol on average (8%) in 27 cases with no transition metal, which passed, and by 20 (24%) in 14 with one, which missed. Its 16 rates of abstraction are off threefold on average, which passed. Its 12 other rates are off twentyfold, and their changes between like cases by 106%, which missed. The worst are its only two of transition metals: Ti(NMe2)4 with NH3 is ten million times too slow, for no known reason, and Fe(CO)4 with H2, which changes spin, 20,000 times too fast. Its 20 activation energies are off by 7 kJ/mol (42%), which missed. In that order CCSD(T), which lacks that Ti case, is off by 6%, 16%, elevenfold, eightfold and 21%. Four more cases have no calculated rate. Nearly all the rates are of silanes and germanes, and none is of Mo, W, Ru, Rh or Ir, nor of an exchange between centres, a silylation, an addition to an oxo or a transfer of O.", "In 47 random cases with a rate, most of them small, a separate search from other random starts gave one over ten times higher in 1 (2%), by 300,000 times, and over ten times lower in 2.", "DFT refines only the potential's lowest saddle for a stage, unless that fails. "], "molecules": {"RhHCl2": {"spin": "triplet", "other_spins_over_it_kJ_mol": {"singlet": {"ωB97M-V": 7.8, "PW6B95-D3(BJ)": 12.0, "PBE0-D3(BJ)": 18.5, "r²SCAN-D4": 26.8}}, "reacting_bonds": ["Rh–Cl 2.19 Å, order 1.07"], "charges_e": ["Rh +0.44"], "dipole_D": 0.22, "symmetry_number": 1}, "H2": {"spin": "singlet", "reacting_bonds": ["H–H 0.76 Å, order 1.00"], "dipole_D": 0.0, "symmetry_number": 2}, "RhH2Cl": {"spin": "singlet", "reacting_bonds": ["Rh–H 1.50 Å, order 0.96"], "charges_e": ["Rh +0.34"], "dipole_D": 3.88, "symmetry_number": 1}, "HCl": {"spin": "singlet", "reacting_bonds": ["H–Cl 1.28 Å, order 0.99"], "dipole_D": 1.26, "symmetry_number": 1}}, "reaction_enthalpy_at_298_K_kJ_mol": {"ωB97M-V": 10.2, "PW6B95-D3(BJ)": 23.0, "PBE0-D3(BJ)": 22.7, "r²SCAN-D4": 43.4, "CCSD(T)": 9.0, "range": "34.4 kJ/mol, 159% of their mean size", "signs": "agree"}, "of_which_zero_point_kJ_mol": 10.1, "reaction_entropy_at_298_K_J_mol_K": 10.0, "ωB97M-V_reaction_free_energy_at_1_bar_kJ_mol": {"100 °C": 6.2, "200 °C": 4.9, "300 °C": 3.8, "400 °C": 2.8}, "paths": [{"whole_spin": "singlet", "tries": 64, "path": "The lowest found. A lower one may exist.", "stages": [{"no_saddle_in_DFT": "On the potential the free reactants can fall together into the products' complex with no barrier. ωB97X-D3(BJ) single points at 22 places on that approach, from +12 to -68 kJ/mol over those molecules in their lowest spins, rise by 4 kJ/mol, so there may be a barrier of up to about that, but a search from their top found no saddle of this reaction."}]}, {"whole_spin": "triplet", "tries": 216, "path": "The lowest found, which DFT didn't confirm whole, so it has no rate. A lower one may exist.", "stages": [{"no_saddle_in_DFT": "The potential has one between the reactants' complex and the products' complex. DFT converged one from it, but its descents didn't reach those minima.", "electronic_energy_of_the_potentials_saddle_over_the_free_reactants_kJ_mol": {"ωB97M-V": 65.4, "PW6B95-D3(BJ)": 72.0, "PBE0-D3(BJ)": 55.9, "r²SCAN-D4": 64.5, "range": "16.1 kJ/mol, 25% of their mean size", "signs": "agree"}}]}], "rates": {"whole_spin": "singlet", "no_saddle": "The methods enter only by the reaction's free energy, so their agreement says nothing of the rate's error.", "°C": [100, 200, 300, 400], "log10_rate_constant_cm3_per_molecule_and_s": {"ωB97M-V": [-10.3, -9.9, -9.7, -9.5], "PW6B95-D3(BJ)": [-12.0, -11.3, -10.8, -10.5], "PBE0-D3(BJ)": [-12.0, -11.3, -10.8, -10.5], "r²SCAN-D4": [-14.9, -13.6, -12.7, -12.1], "CCSD(T)": [-10.1, -9.8, -9.6, -9.5], "range": [4.8, 3.8, 3.1, 2.6]}, "ωB97M-V_log10_chance_per_collision": [-1.5, -1.2, -1.0, -0.9], "ωB97M-V_limited_at_300_°C_by": "the products' parting, so this is only a ceiling, and the need to line up can make the real rate far lower"}, "doubts": ["Some of these results are doubtful; see the notes after them."], "notes_on_the_results": {"doubts": ["CCSD(T) is unsure for RhHCl2, whose T1 diagnostic is 0.063.", "A stage of the singlet path has no saddle in DFT, and its rate takes that stage to be no bottleneck.", "In DFT a triplet complex of the two, or a descent from their saddle, relaxed to a form with a new H–H bond, which isn't listed. So the pair may lose H2 instead of giving these products.", "The rate is the singlet path's, which the reactants in their lowest spins can reach only by a change of spin. That crossing wasn't calculated, and can make it far slower."]}, "run_times": ["search over shapes, conformers and spins, with the learned potential OrbMol-v2, 4 runs (2 to 4 atoms): 10 to 24 s each on 4 vCPUs (AMD EPYC, Intel Xeon).", "ωB97X-D3(BJ) relaxations and vibrations, and single points in four functionals, in PySCF, 2 runs (4 atoms): 436 to 741 s each on 16 vCPUs (AMD EPYC, Intel Xeon).", "ωB97X-D3(BJ) relaxations and vibrations, and single points in four functionals, in PySCF, 2 runs (2 atoms): 8 s each on 4 vCPUs (AMD EPYC).", "search for a reaction's path, with the learned potential OrbMol-v2, 3 runs (6 atoms): 66 to 174 s each on 16 vCPUs (AMD EPYC, Intel Xeon).", "ωB97X-D3(BJ) single points along a path, and a saddle search from its top, in PySCF (6 atoms): 711 s on 4 vCPUs (AMD EPYC).", "ωB97X-D3(BJ) saddle search and vibrations, and single points in four functionals, in PySCF (6 atoms): 2,429 s on 4 vCPUs (AMD EPYC).", "ωB97X-D3(BJ) relaxation of a complex, in PySCF (6 atoms): 439 s on 4 vCPUs (AMD EPYC).", "CCSD(T) in a triple-zeta basis, and MP2 in that and a quadruple-zeta one, in PySCF (4 atoms): 468 s on 8 vCPUs (AMD EPYC).", "CCSD(T) in a triple-zeta basis, and MP2 in that and a quadruple-zeta one, in PySCF, 3 runs (2 to 4 atoms): 4 to 71 s each on 4 vCPUs (AMD EPYC)."]}